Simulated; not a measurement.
{"material": "F-43m TiPtGe(100) on Fm-3m PbS(100)", "family": "junctions of semiconductors and insulators", "design": {"substrate": "PbS", "film": "TiPtGe", "fit": 1}, "method": "One abrupt interface between two stoichiometric slabs in vacuum, at 0 K, with the film strained to the substrate. Indices are on the axes of each space group's standard setting. Each crystal was relaxed beforehand in r²SCAN+rVV10 in VASP. The learned potential PET-MAD ranked its faces and endings, and with D3 chose the arrangement, and but for magnetic metals and some other magnets set the film's thinning and inner displacements and each slab's far face, which DFT holds as they are. r²SCAN+rVV10 in our DFT code (PAW, 480 eV, dipole correction) relaxed up to 6 Å on each side of the interface, and the same atoms of each slab alone, for up to three pairs of endings. The values are those of the pair with the highest work of separation less the cost of its two cuts, which is the potential's less what the bare slabs gain in DFT. Band edges are those of the unstrained bulk crystals in HSE06, plus any spin–orbit shift, lined up by the atoms' potentials in each slab's middle, and followed to the interface along any field there. The spin–orbit shifts of PbS are HSE06's own, on that build. They're how far the whole zone's edges move, against the mean potential, when the coupling is turned on. The spin–orbit shifts of TiPtGe are from r²SCAN in VASP.", "check_against_measurements": {"summary": "The valence offsets were compared with published measurements on 103 pairs, whatever face was measured, and the conduction offsets on 40, many of them derived from measured gaps. They were 0.91 and 0.93 eV off (root mean square). Half of the valence offsets were within 0.38 eV, but 19 missed by over 1 eV, and the worst by 3.9 eV. Sorted afterwards, those with a face that is said to be made neutral by a partly filled plane, or with a warning of a field, did no better than predicting no change, and those with a gap of over 6 eV were about 1.2 eV off. The work and the dipole are unchecked. About a fifth of the library was added after this comparison: most of its magnets, ordered alloys and semimetals, every crystal of over 24 atoms, and those with Pr, Nd or a noble gas.", "properties": {"valence offset": {"bar": "missed, with a mean error in a change of 0.92 eV, against a bar of 0.35 and 1.76 for predicting no change", "least_change_taken_as_resolved": "0.95 eV"}, "conduction offset": {"bar": "missed, with a mean error in a change of 0.70 eV, against a bar of 0.35 and 1.42 for predicting no change", "least_change_taken_as_resolved": "0.95 eV"}}}, "known_limit": "Our DFT code often warns that a k-mesh, which is shifted off Γ, lacks the crystal's symmetry. For 107 bulk crystals with that warning, the HSE06 gaps were within 0.1 eV of VASP's. Its effect on the slabs is untested.", "warnings": ["Nothing tests how far the two crystals would react in time, or whether this interface could be grown. Other faces, endings or oxygen contents can give very different values."], "caution": "Some of these results are doubtful; see the notes after them.", "substrate": {"formula": "PbS", "space_group": "Fm-3m", "lattice_lengths_A": [5.944, 5.944, 5.944], "face": "(100)", "cells_in_the_ending": 1, "outer_planes_before_relaxing": "PbS, PbS at 3.0 Å", "on_the_relaxed_bare_face": "each element's outermost atom lies at a depth of 0.0 Å for Pb and 0.0 Å for S", "hse06_gap_eV": 0.3, "r2scan_rvv10_gap_without_spin_orbit_coupling_eV": 0.59, "spin_orbit_coupling_included": true, "bare_ionisation_energy_eV": 4.41, "bare_electron_affinity_eV": 4.1}, "film": {"formula": "TiPtGe", "space_group": "F-43m", "lattice_lengths_A": [5.937, 5.937, 5.937], "face": "(100)", "cells_in_the_ending": 2, "outer_planes_before_relaxing": "Pt, Ti₂Ge₂ at 1.5 Å, Pt₂ at 3.0 Å", "on_the_relaxed_bare_face": "each element's outermost atom lies at a depth of 0.0 Å for Pt, 1.0 Å for Ge and 1.1 Å for Ti", "note": "The lattice lengths are the unstrained crystal's, and the bare levels the strained film's.", "hse06_gap_eV": 1.5, "r2scan_rvv10_gap_without_spin_orbit_coupling_eV": 1.1, "spin_orbit_coupling_included": true, "bare_ionisation_energy_eV": 4.88, "bare_electron_affinity_eV": 3.37}, "fit": "2 cells of TiPtGe(100) on 2 of PbS(100), with [001] along [001], in 35.3 Å² and 80 atoms; the film is strained by +0.1% and +0.1% in the plane and −0.1% along its normal", "values": {"valence_offset_eV": 0.32, "conduction_offset_eV": 1.53, "work_of_separation_J_per_m2": 1.77, "shortest_distance_across_A": 2.49, "interface_dipole_eV": 0.8, "alignment": "a broken gap (type III), with the lower conduction edge in PbS and the higher valence edge in TiPtGe"}, "standard_errors": {}, "definitions": {"valence_offset_eV": "The film's valence edge less the substrate's.", "conduction_offset_eV": "The film's conduction edge less the substrate's.", "work_of_separation_J_per_m2": "The energy to part the interface into two relaxed slabs, with the film still strained.", "shortest_distance_across_A": "The shortest distance between an atom of the substrate and one of the film.", "interface_dipole_eV": "How far joining raises the film's levels against the substrate's, from where a common vacuum level puts them."}, "search": ["the learned potential PET-MAD, with D3's dispersion, relaxed 32 placings, and has a work of separation of 1.74 J/m² for this one", "PbS ends, before relaxing and in one cell of its face, in PbS, PbS at 3.0 Å", "TiPtGe(100) is made neutral by a partly filled outer plane, and ends, before relaxing and in 2 cells of its face, in Pt, Ti₂Ge₂ at 1.5 Å, Pt₂ at 3.0 Å"], "other_endings": [], "bonding": "shortest distance across 2.49 Å (Ti–S, the film's atom first); contacts within 1.17 times their covalent radii and 0.7 Å of both atoms' shortest: Ti–S 5.7 per nm² at 2.49 Å, Pt–S 5.7 per nm² at 2.58–2.59 Å, Pt–Pb 5.7 per nm² at 2.81–3.00 Å, Ge–Pb 2.8 per nm² at 2.98 Å", "structure": {"cell_A": [[4.203, 4.203, 0.0], [-4.203, 4.203, 0.0], [0.0, 0.0, 60.48]], "symbols": "Pb S Pb S Pb S Pb S Pb S Pb S Pb S Pb S Pb S Pb S Pb S Pb S Pb S Pb S Pb S Pb S Pt Ti Ge Ti Ge Pt Pt Ti Ge Ti Ge Pt Pt Ti Ge Ti Ge Pt Pt Ti Ge Ti Ge Pt Pt Ti Ge Ti Ge Pt Pt Ti Ge Ti Ge Pt Pt Ti Ge Ti Ge Pt Pt Ti Ge Ti Ge Pt", "substrate_atoms": 32, "positions_from_the_learned_potential_A": [[-2.1, 6.31, 7.51], [0.01, 0.01, 7.55], [-4.2, 4.2, 10.33], [-2.1, 6.3, 10.28], [2.1, 2.1, 13.44], [0.0, 0.0, 13.44], [0.0, 0.0, 16.41], [2.1, 2.1, 16.41], [2.1, 2.1, 19.38], [0.0, 0.0, 19.38], [0.0, 0.0, 22.35], [-2.1, 6.3, 22.35], [-2.11, 6.21, 25.19], [0.0, 0.13, 25.24], [0.03, 7.01, 28.07], [-1.98, 5.08, 28.64], [-2.1, 2.1, 7.51], [0.01, 4.21, 7.55], [0.0, 4.2, 10.33], [-2.1, 2.1, 10.28], [-2.1, 2.1, 13.44], [0.0, 4.2, 13.44], [-0.0, 4.2, 16.41], [-2.1, 2.1, 16.41], [2.1, 6.3, 19.38], [-0.0, 4.2, 19.38], [-0.0, 4.2, 22.35], [-2.1, 2.1, 22.35], [2.11, 6.21, 25.19], [0.0, 4.3, 25.2], [0.02, 3.12, 28.32], [2.02, 5.07, 28.65], [0.02, 4.9, 52.97], [0.02, 7.2, 51.88], [-2.2, 4.9, 51.98], [0.02, 2.6, 51.89], [2.25, 4.9, 51.98], [2.12, 2.8, 50.42], [-2.08, 2.8, 50.42], [2.13, 4.9, 48.98], [0.02, 2.8, 48.95], [-2.08, 4.9, 48.98], [0.02, 7.0, 48.95], [0.02, 4.9, 47.49], [0.02, 0.7, 47.49], [0.02, 7.0, 46.01], [-2.08, 4.9, 46.01], [0.02, 2.8, 46.01], [2.12, 4.9, 46.01], [2.12, 2.8, 44.52], [-2.08, 2.8, 44.52], [2.12, 4.9, 43.04], [0.02, 2.8, 43.04], [-2.08, 4.9, 43.04], [0.02, 7.0, 43.04], [0.02, 4.9, 41.56], [0.02, 0.7, 41.56], [0.02, 7.0, 40.07], [-2.08, 4.9, 40.07], [0.02, 2.8, 40.07], [2.12, 4.9, 40.07], [2.12, 2.8, 38.59], [-2.08, 2.8, 38.59], [2.12, 4.9, 37.11], [0.02, 2.8, 37.11], [-2.08, 4.9, 37.11], [0.02, 7.0, 37.11], [0.02, 4.9, 35.62], [0.02, 0.7, 35.62], [0.02, 7.0, 34.16], [-2.07, 4.89, 34.15], [0.02, 2.79, 34.16], [2.12, 4.89, 34.15], [2.12, 2.79, 32.68], [-2.07, 2.79, 32.68], [1.88, 4.89, 31.09], [0.02, 2.81, 31.28], [-1.84, 4.89, 31.09], [0.02, 6.89, 31.3], [0.02, 0.61, 30.0]], "relaxed_positions_A": [[-2.1, 6.31, 7.51], [0.01, 0.01, 7.55], [-4.2, 4.2, 10.33], [-2.1, 6.3, 10.28], [2.1, 2.1, 13.44], [0.0, 0.0, 13.44], [0.0, 0.0, 16.41], [2.1, 2.1, 16.41], [2.1, 2.1, 19.38], [0.0, 0.0, 19.38], [0.0, 0.0, 22.35], [-2.1, 6.3, 22.35], [-2.12, 6.2, 25.21], [0.0, 0.11, 25.2], [0.02, 6.97, 28.12], [-2.01, 5.0, 28.63], [-2.1, 2.1, 7.51], [0.01, 4.21, 7.55], [0.0, 4.2, 10.33], [-2.1, 2.1, 10.28], [-2.1, 2.1, 13.44], [0.0, 4.2, 13.44], [0.0, 4.2, 16.41], [-2.1, 2.1, 16.41], [2.1, 6.3, 19.38], [0.0, 4.2, 19.38], [0.0, 4.2, 22.35], [-2.1, 2.1, 22.35], [2.13, 6.2, 25.21], [0.0, 4.31, 25.19], [0.02, 3.08, 28.29], [2.04, 5.0, 28.63], [0.02, 4.89, 52.99], [0.02, 7.19, 51.9], [-2.2, 4.89, 52.0], [0.02, 2.59, 51.91], [2.25, 4.89, 52.0], [2.12, 2.79, 50.44], [-2.08, 2.79, 50.44], [2.13, 4.89, 49.0], [0.02, 2.78, 48.97], [-2.09, 4.89, 49.0], [0.02, 6.99, 48.97], [0.02, 4.89, 47.51], [0.02, 0.68, 47.51], [0.02, 6.99, 46.03], [-2.08, 4.89, 46.03], [0.02, 2.78, 46.03], [2.12, 4.89, 46.03], [2.12, 2.78, 44.54], [-2.08, 2.78, 44.54], [2.12, 4.89, 43.06], [0.02, 2.78, 43.06], [-2.08, 4.89, 43.06], [0.02, 6.99, 43.06], [0.02, 4.89, 41.58], [0.02, 0.68, 41.58], [0.02, 6.99, 40.09], [-2.08, 4.89, 40.09], [0.02, 2.78, 40.09], [2.12, 4.89, 40.09], [2.12, 2.78, 38.61], [-2.08, 2.78, 38.61], [2.12, 4.89, 37.13], [0.02, 2.78, 37.13], [-2.08, 4.89, 37.13], [0.02, 6.99, 37.13], [0.02, 4.89, 35.64], [0.02, 0.68, 35.64], [0.02, 6.99, 34.17], [-2.08, 4.88, 34.15], [0.02, 2.79, 34.18], [2.12, 4.88, 34.15], [2.12, 2.78, 32.69], [-2.08, 2.78, 32.69], [1.91, 4.88, 31.12], [0.02, 2.84, 31.26], [-1.88, 4.88, 31.12], [0.02, 6.86, 31.26], [0.02, 0.63, 30.01]], "largest_force_eV_per_A": 0.02}, "notes_on_the_results": {"warnings": ["Spin–orbit coupling may close or invert PbS's gap, so its edges may be out by a few tenths of an eV.", "Alone, the slab of TiPtGe has states deep in its gap, as a face that isn't fully reconstructed does. Its bare levels, the dipole and the work may therefore be far from a real surface's, and so may the line-up where the crystals hardly bond.", "The gap is broken only by edges that were corrected afterwards, with no charge allowed to follow.", "The joined cell has next to no gap in r²SCAN, so the offsets depend on how the states there are filled.", "The joined cell has rearranged, moving an atom of Pb in PbS by 1.4 Å, and another search could end elsewhere.", "The comparison with measurements had no search of the whole zone, and took every spin–orbit shift from r²SCAN, so it doesn't test how the edges of PbS are found here."]}, "run_times": ["structure search with the learned potential PET-MAD and D3 (80 atoms): 125 s on 16 vCPUs (Intel Xeon).", "r²SCAN+rVV10 potentials and edges of a bulk crystal in our DFT code, 2 runs (2 to 3 atoms): 5 s each on 16 vCPUs (AMD EPYC).", "HSE06 band edges of a bulk crystal in our DFT code, 2 runs (2 to 3 atoms): 8 s each on 16 vCPUs (AMD EPYC).", "r²SCAN+rVV10 relaxation of a slab in our DFT code, 3 runs (32 to 80 atoms): 35 to 313 s each on 16 vCPUs (AMD EPYC, Intel Xeon).", "r²SCAN+rVV10 single point of a slab in our DFT code, 3 runs (32 to 80 atoms): 26 to 279 s each on 16 vCPUs (AMD EPYC, Intel Xeon).", "HSE06 band edges of PbS, at listed points and over the zone, in our DFT code (2 atoms): 9 s on 16 vCPUs (AMD EPYC).", "HSE06 band edges of PbS over the zone, without and with spin–orbit coupling, each started from r²SCAN, in our DFT code (2 atoms): 54 s on 16 vCPUs (Intel Xeon).", "HSE06 band edges of TiPtGe, at listed points and over the zone, in our DFT code (3 atoms): 16 s on 16 vCPUs (Intel Xeon)."]}